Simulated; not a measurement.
{"formula": "Ba2LaNbO6", "space_group": "R-3", "property": "elastic stiffness", "method": {"name": "r²SCAN, from the stresses under small strains with the atoms relaxed, at 0 K", "program": "dft", "known_error": "In our tests of r²SCAN on semiconductors and insulators without moments, the bulk modulus was typically 6% from the measured one (167 crystals), and the shear modulus 4%, mostly too high (57)."}, "notes": ["The remaining notes are on the crystal's structure and ground state.", "In a wide-gap oxide of Ti, V, Nb, Ta, Mo or W, the gap in r²SCAN is typically 0 to 15% below the measured edge of absorption, by our tests."], "caution": "Some of these results are doubtful; see the notes after them.", "structure": {"cell": {"a": 6.159, "c": 14.791}, "sites": [["Ba", "6c", 0, 0, 0.2526], ["La", "3a", 0, 0, 0], ["Nb", "3b", 0, 0, 0.5], ["O", "18f", 0.034, 0.456, 0.2446]], "relaxed_in": "r²SCAN", "starting_structure": "a guess, made by putting other elements into another crystal's structure, and relaxing or resizing it with learned potentials"}, "values": {"bulk_modulus_GPa": null, "shear_modulus_GPa": null, "young_modulus_GPa": null, "poisson_ratio": null, "elastically_stable": null, "elastic_constants_GPa": null, "density_g_per_cm3": 6.18}, "ground_state": {"method": "r²SCAN", "program": "dft", "energy_above_hull_meV_per_atom": 0, "magnetic_order": "none"}, "notes_on_the_results": {"notes": ["A strain of about 1% moves atoms by up to 0.23 Å, too far for the stresses to be taken as linear in it, so there are no reliable elastic constants. The crystal is very soft along that motion, or unstable. Atoms of the site O move furthest, one of them roughly along [011], under the strain ε₁ = −1% (x along a and y in the plane of a and b).", "A linear fit to the stresses all the same gives, in GPa, C₁₁ = 143, C₁₂ = 136, C₁₃ = 106, C₃₃ = 162, C₄₄ = 28.8, C₁₄ = −6.0, C₁₅ = 30.9 (atoms relaxed under strains of about 1%, x along a and y in the plane of a and b). By those the crystal would be mechanically unstable, but such a fit can't show that it is. These numbers may be far off, and don't count as results."]}, "run_times": {"this_property": ["r²SCAN relaxation in a fixed cell for the elastic constants, 4 runs (10 atoms, 5×5×5 k-mesh): from 11 s to 16 s (both of those: 6 steps) on 16 vCPUs (AMD EPYC), summing to 55 s."]}}